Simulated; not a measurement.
{"material": "Pm-3m CuAu₃(110) on Fm-3m Na₂S(111)", "family": "metals on semiconductors and insulators", "design": {"substrate": "Na2S", "film": "CuAu3", "fit": 1}, "method": "One abrupt interface between two stoichiometric slabs in vacuum, at 0 K, with the film strained to the substrate. Indices are on the axes of each space group's standard setting. Each crystal was relaxed beforehand in r²SCAN+rVV10 in VASP. The learned potential PET-MAD ranked its faces and endings, and with D3 chose the arrangement, and but for magnetic metals and some other magnets set the film's thinning and inner displacements and each slab's far face, which DFT holds as they are. r²SCAN+rVV10 in our DFT code (PAW, 480 eV, dipole correction) relaxed up to 6 Å on each side of the interface, and the same atoms of each slab alone, for up to three pairs of endings. The values are those of the pair with the highest work of separation less the cost of its two cuts, which is the potential's less what the bare slabs gain in DFT. Band edges are those of the unstrained bulk crystals in HSE06, plus any spin–orbit shift from r²SCAN in VASP, lined up by the atoms' potentials in each slab's middle, and followed to the interface along any field there.", "check_against_measurements": {"summary": "The barriers were compared with published measurements on 249 pairs, whatever face was measured and with a pair's two barriers related by its measured gap, and were 0.45 eV off for electrons and 0.53 for holes (root mean square), with the largest misses on wide gaps. Their differences between two substrates under one metal beat predicting none, though for electrons only narrowly without the gaps of over 5 eV, but those between two metals on one substrate didn't: they were 0.44 eV off against 0.38, though 70% of those measured at 0.2 eV or more had the right sign. The works were compared with those of 62 pairs, mostly from liquid drops on ceramics or glass and then raised by 28% (the median by which the solid metals' calculated surface energies exceed their liquids' measured surface tensions), and were 0.76 J/m² too high on average, most of all on nitrides, SiC and diamond, and their differences were worse than predicting none (1.04 against 0.54 J/m²). The dipole is unchecked. Where two metals' barriers were calculated to differ by 0.65 eV or more, the measured difference was typically a third of that, so a ranking of metals is the calculation's, and may not hold in real contacts. The 25 electron barriers that were calculated at 0.6 eV or less, with 1.5 eV or more for holes, were 0.5 eV too low on average. About a fifth of the library was added after this comparison: most of its magnets, ordered alloys and semimetals, every crystal of over 24 atoms, and those with Pr, Nd or a noble gas. Eleven electron barriers with those metals, seven of them Cr's, were then 0.77 eV off, or 0.43 without Cr on BN, which was 2.2 eV too low. Three more were stopped unfinished.", "properties": {"electron barrier": {"bar": "missed, with an error in a change of substrate of 0.63 eV, against a bar of 0.40 and 1.31 for predicting no change", "least_change_taken_as_resolved": "0.65 eV"}, "hole barrier": {"bar": "missed, with an error in a change of substrate of 0.80 eV, against a bar of 0.40 and 1.71 for predicting no change", "least_change_taken_as_resolved": "0.8 eV"}}, "failed": {"a barrier's change between two metals on one substrate": "an error of 0.44 eV, against a bar of 0.40 and 0.38 for predicting no change", "work of separation": "an error in a change of 1.04 J/m², against a bar of 0.45 and 0.54 for predicting no change"}}, "known_limit": "Against measurements of liquid metals on crystals with a gap, this method's works of separation did worse than predicting no change. They are those of ideal, clean faces, and can be many times the measured ones, above all on diamond, SiC and nitrides. Our DFT code often warns that a k-mesh, which is shifted off Γ, lacks the crystal's symmetry. For 107 bulk crystals with that warning, the HSE06 gaps were within 0.1 eV of VASP's. Its effect on the slabs is untested.", "warnings": ["Nothing tests how far the two crystals would react in time, or whether this interface could be grown. Other faces, endings or oxygen contents can give very different values."], "caution": "Some of these results are doubtful; see the notes after them.", "substrate": {"formula": "Na2S", "space_group": "Fm-3m", "lattice_lengths_A": [6.476, 6.476, 6.476], "face": "(111)", "cells_in_the_ending": 1, "outer_planes_before_relaxing": "Na, S at 0.9 Å, Na at 1.9 Å", "on_the_relaxed_bare_face": "each element's outermost atom lies at a depth of 0.0 Å for Na and 0.8 Å for S", "hse06_gap_eV": 3.59, "r2scan_rvv10_gap_without_spin_orbit_coupling_eV": 3.07, "spin_orbit_coupling_included": false, "bare_ionisation_energy_eV": 4.67, "bare_electron_affinity_eV": 1.08}, "film": {"formula": "CuAu3", "space_group": "Pm-3m", "lattice_lengths_A": [3.999, 3.999, 3.999], "face": "(110)", "cells_in_the_ending": 1, "outer_planes_before_relaxing": "Au, CuAu at 1.4 Å, Au₂ at 2.8 Å (the cut goes through a plane of Au₂, and leaves it partly filled, with Au)", "on_the_relaxed_bare_face": "each element's outermost atom lies at a depth of 0.0 Å for Au and 1.2 Å for Cu", "note": "The lattice lengths are the unstrained crystal's, and the bare levels the strained film's.", "bare_work_function_eV": 4.87}, "fit": "4 cells of CuAu₃(110) on 5 of Na₂S(111), with [001] along [1-21], in 90.8 Å² and 155 atoms; the film is strained by +1.2% and −0.8% in the plane and +0.2% along its normal", "values": {"electron_barrier_eV": 1.19, "hole_barrier_eV": 2.39, "work_of_separation_J_per_m2": 1.16, "shortest_distance_across_A": 2.42, "interface_dipole_eV": 2.59}, "standard_errors": {"work_of_separation_J_per_m2": 0.1, "electron_barrier_eV": 0.24, "hole_barrier_eV": 0.24, "interface_dipole_eV": 0.18, "shortest_distance_across_A": 0.09}, "definitions": {"electron_barrier_eV": "The substrate's conduction edge less the Fermi level.", "hole_barrier_eV": "The Fermi level less the substrate's valence edge.", "work_of_separation_J_per_m2": "The energy to part the interface into two relaxed slabs, with the film still strained.", "shortest_distance_across_A": "The shortest distance between an atom of the substrate and one of the film.", "interface_dipole_eV": "How far joining raises the film's levels against the substrate's, from where a common vacuum level puts them.", "standard_errors": "Rough allowances for tied endings, a field in a slab, charge in r²SCAN's bands or a semimetal's gap on the k-mesh. They aren't statistical, and leave out the method's own error."}, "search": ["the learned potential PET-MAD, with D3's dispersion, relaxed 30 placings of 3 pairs of endings, and has a work of separation of 1.24 J/m² for this one", "Na₂S ends, before relaxing and in one cell of its face, in Na, S at 0.9 Å, Na at 1.9 Å", "CuAu₃ ends, before relaxing and in one cell of its face, in Au, CuAu at 1.4 Å, Au₂ at 2.8 Å (the cut goes through a plane of Au₂, and leaves it partly filled, with Au)"], "other_endings": ["in the same DFT with CuAu₃ ending in CuAu, Au₂ at 1.4 Å, CuAu at 2.8 Å, which ranks 0.09 J/m² behind: electron barrier 0.72 eV, hole barrier 2.87 eV, dipole +2.90 eV and work of separation 0.96 J/m², with a bare work function of 4.70 eV for CuAu₃ and Cu–S nearest across (its joined cell's furthest atom, of Au, moved 0.47 Å)", "in the same DFT with CuAu₃ ending in Au₂, CuAu at 1.4 Å, Au₂ at 2.8 Å, which ranks 0.09 J/m² behind: electron barrier 1.03 eV, hole barrier 2.56 eV, dipole +2.95 eV and work of separation 0.96 J/m², with a bare work function of 5.06 eV for CuAu₃ and Au–S nearest across (its joined cell's furthest atom, of Au, moved 0.53 Å)", "another pair of endings ties with the first, in this ranking or in the potential's alone, so its values could have come first"], "bonding": "shortest distance across 2.42 Å (Au–S, the film's atom first); contacts within 1.17 times their covalent radii and 0.7 Å of both atoms' shortest: Au–S 4.4 per nm² at 2.42–2.47 Å, Au–Na 14.3 per nm² at 2.86–3.08 Å, Cu–Na 4.4 per nm² at 2.93–3.24 Å", "structure": {"cell_A": [[0.0, 7.931, 0.0], [-11.448, -3.966, 0.0], [0.0, 0.0, 46.08]], "symbols": "Na S Na Na S Na Na S Na Na S Na Na S Na Na S Na Na S Na Na S Na Na S Na Na S Na Na S Na Na S Na Na S Na Na S Na Na S Na Na S Na Na S Na Na S Na Na S Na Na S Na Na S Na Na S Na Na S Na Na S Na Na S Na Au Cu Au Au Au Cu Au Au Au Cu Au Au Au Cu Au Au Au Cu Au Au Au Cu Au Au Au Cu Au Au Au Cu Au Au Au Cu Au Au Au Cu Au Au Au Cu Au Au Au Cu Au Au Au Cu Au Au Au Cu Au Au Au Cu Au Au Au Cu Au Au Au Cu Au Au Au Cu Au Au Au Cu Au Au Au Cu Au Au", "substrate_atoms": 75, "positions_from_the_learned_potential_A": [[-6.86, 1.32, 7.11], [-9.15, 2.65, 7.96], [-11.44, -3.96, 8.94], [-9.16, 2.64, 10.79], [-11.45, 3.97, 11.72], [-6.87, 1.32, 12.66], [-11.45, 3.97, 14.53], [-6.87, 1.32, 15.46], [-9.16, 2.64, 16.4], [-6.87, 1.32, 18.26], [-9.18, 2.64, 19.19], [-0.03, -0.01, 20.11], [-9.18, 2.72, 21.97], [-9.11, 0.02, 22.91], [-6.86, 1.54, 23.59], [-2.28, 1.32, 7.11], [-4.57, 2.65, 7.96], [-6.86, 3.97, 8.94], [-4.59, 2.64, 10.79], [-6.87, 3.97, 11.72], [-2.29, 1.32, 12.66], [-6.87, 3.97, 14.53], [-2.29, 1.32, 15.46], [-4.58, 2.64, 16.4], [-2.29, 1.32, 18.26], [-4.55, 2.64, 19.18], [-6.86, 3.97, 19.98], [-4.53, 2.72, 21.97], [-4.61, 0.02, 22.91], [-2.33, 1.2, 24.14], [-4.57, 5.29, 7.11], [-6.86, -1.32, 7.96], [-9.15, 0.01, 8.94], [-6.87, -1.33, 10.79], [-9.16, 0.0, 11.72], [-4.58, 5.29, 12.66], [-9.16, 0.0, 14.53], [-4.58, 5.29, 15.46], [-6.87, -1.32, 16.4], [-4.58, 5.29, 18.26], [-6.87, -1.29, 19.17], [-9.16, 0.02, 20.1], [-6.85, -1.33, 21.92], [-6.86, 4.0, 22.64], [-5.1, 5.18, 24.26], [-9.15, -2.64, 7.11], [-11.44, -1.32, 7.96], [-2.28, 3.97, 8.94], [-0.01, 2.64, 10.79], [-2.29, 3.97, 11.72], [-9.16, -2.64, 12.66], [-2.29, 3.97, 14.53], [-9.16, -2.64, 15.46], [-0.0, 2.64, 16.4], [-9.16, -2.64, 18.26], [-11.43, -1.33, 19.25], [-2.25, 3.95, 20.12], [-11.36, -1.41, 22.14], [-0.02, 7.85, 22.92], [-8.61, -2.73, 24.25], [-11.44, 1.32, 7.11], [-2.28, 6.61, 7.96], [-4.57, 0.01, 8.94], [-2.3, 6.61, 10.79], [-4.58, 0.0, 11.72], [0.0, 5.29, 12.66], [-4.58, 0.0, 14.53], [-0.0, 5.29, 15.46], [-2.29, 6.61, 16.4], [-0.0, 5.29, 18.26], [-2.3, 6.6, 19.26], [-4.57, 0.02, 20.09], [-2.36, 6.52, 22.14], [-2.25, 3.88, 22.92], [-11.38, 1.22, 24.13], [-10.84, -3.61, 38.97], [-3.99, 2.34, 37.74], [-1.13, 2.34, 37.87], [-2.64, 0.36, 36.63], [-11.25, -3.61, 36.3], [-1.19, 2.34, 35.01], [-3.94, 2.34, 35.0], [-11.14, -3.61, 33.59], [-2.55, 0.36, 33.59], [-3.98, 2.34, 32.17], [-1.12, 2.34, 32.17], [-2.54, 0.36, 30.73], [-11.13, -3.61, 30.78], [-1.12, 2.34, 29.39], [-4.01, 2.35, 29.4], [-11.14, -3.66, 27.98], [-2.6, 0.42, 27.83], [-4.03, 2.36, 26.65], [-1.03, 2.34, 26.61], [-11.08, -3.7, 25.28], [-5.12, 4.33, 38.97], [-9.71, -1.62, 37.74], [-6.86, -1.62, 37.87], [-8.36, 4.32, 36.63], [-5.53, 4.32, 36.3], [-6.91, -1.62, 35.01], [-9.66, -1.62, 35.0], [-5.41, 4.32, 33.59], [-8.28, 4.32, 33.59], [-9.71, -1.62, 32.17], [-6.85, -1.62, 32.17], [-8.25, 4.33, 30.73], [-5.42, 4.33, 30.76], [-6.84, -1.65, 29.36], [-9.7, -1.63, 29.4], [-5.43, 4.32, 27.79], [-8.27, 4.32, 27.78], [-9.79, -1.7, 26.73], [-6.85, -1.62, 26.51], [-2.61, 4.24, 25.28], [-10.84, 0.36, 38.97], [-3.99, 6.31, 37.74], [-1.13, 6.31, 37.87], [-2.64, 4.32, 36.63], [-11.25, 0.36, 36.3], [-1.19, 6.31, 35.01], [-3.94, 6.31, 35.0], [-11.14, 0.36, 33.59], [-2.55, 4.32, 33.59], [-3.98, 6.31, 32.17], [-1.12, 6.31, 32.17], [-2.53, 4.32, 30.76], [-11.13, 0.36, 30.75], [-1.12, 6.3, 29.39], [-3.98, 6.3, 29.4], [-11.08, 0.41, 27.84], [-2.55, 4.27, 27.97], [-3.91, 6.24, 26.73], [-1.21, 6.3, 26.62], [-8.76, 0.26, 25.33], [-5.12, 0.36, 38.97], [-9.71, 2.34, 37.74], [-6.86, 2.34, 37.87], [-8.36, 0.36, 36.63], [-5.53, 0.36, 36.3], [-6.91, 2.34, 35.01], [-9.66, 2.34, 35.0], [-5.41, 0.36, 33.59], [-8.28, 0.36, 33.59], [-9.71, 2.34, 32.17], [-6.85, 2.34, 32.17], [-8.25, 0.36, 30.75], [-5.41, 0.36, 30.77], [-6.84, 2.37, 29.34], [-9.68, 2.35, 29.4], [-5.42, 0.35, 27.97], [-8.26, 0.35, 27.96], [-9.67, 2.36, 26.65], [-6.84, 2.31, 26.47], [-4.96, 0.26, 25.32]], "relaxed_positions_A": [[-6.86, 1.32, 7.11], [-9.15, 2.65, 7.96], [-11.44, -3.96, 8.94], [-9.16, 2.64, 10.79], [-11.45, 3.97, 11.72], [-6.87, 1.32, 12.66], [-11.45, 3.97, 14.53], [-6.87, 1.32, 15.46], [-9.16, 2.64, 16.4], [-6.87, 1.32, 18.26], [-9.19, 2.64, 19.17], [-0.03, -0.01, 20.13], [-9.18, 2.72, 21.98], [-9.11, 0.03, 22.91], [-6.86, 1.57, 23.63], [-2.28, 1.32, 7.11], [-4.57, 2.65, 7.96], [-6.86, 3.97, 8.94], [-4.59, 2.64, 10.79], [-6.87, 3.97, 11.72], [-2.29, 1.32, 12.66], [-6.87, 3.97, 14.53], [-2.29, 1.32, 15.46], [-4.58, 2.64, 16.4], [-2.29, 1.32, 18.26], [-4.55, 2.64, 19.17], [-6.87, 3.97, 19.98], [-4.54, 2.72, 21.98], [-4.61, 0.03, 22.93], [-2.34, 1.22, 24.15], [-4.57, 5.29, 7.11], [-6.86, -1.32, 7.96], [-9.15, 0.01, 8.94], [-6.87, -1.33, 10.79], [-9.16, 0.0, 11.72], [-4.58, 5.29, 12.66], [-9.16, 0.0, 14.53], [-4.58, 5.29, 15.46], [-6.87, -1.32, 16.4], [-4.58, 5.29, 18.26], [-6.86, -1.29, 19.16], [-9.17, 0.02, 20.11], [-6.86, -1.32, 21.94], [-6.86, 4.01, 22.63], [-5.11, 5.18, 24.28], [-9.15, -2.64, 7.11], [-11.44, -1.32, 7.96], [-2.28, 3.97, 8.94], [-0.01, 2.64, 10.79], [-2.29, 3.97, 11.72], [-9.16, -2.64, 12.66], [-2.29, 3.97, 14.53], [-9.16, -2.64, 15.46], [0.0, 2.64, 16.4], [-9.16, -2.64, 18.26], [-11.44, -1.33, 19.23], [-2.25, 3.96, 20.12], [-11.36, -1.4, 22.16], [-0.02, 7.86, 22.93], [-8.61, -2.74, 24.25], [-11.44, 1.32, 7.11], [-2.28, 6.61, 7.96], [-4.57, 0.01, 8.94], [-2.3, 6.61, 10.79], [-4.58, 0.0, 11.72], [0.0, 5.29, 12.66], [-4.58, 0.0, 14.53], [0.0, 5.29, 15.46], [-2.29, 6.61, 16.4], [0.0, 5.29, 18.26], [-2.3, 6.6, 19.24], [-4.57, 0.02, 20.11], [-2.37, 6.52, 22.17], [-2.25, 3.89, 22.91], [-11.37, 1.22, 24.15], [-10.85, -3.61, 38.98], [-3.99, 2.34, 37.75], [-1.14, 2.34, 37.88], [-2.64, 0.36, 36.64], [-11.26, -3.61, 36.31], [-1.19, 2.34, 35.02], [-3.94, 2.34, 35.01], [-11.14, -3.61, 33.6], [-2.56, 0.36, 33.6], [-3.99, 2.34, 32.18], [-1.13, 2.34, 32.18], [-2.54, 0.36, 30.75], [-11.14, -3.6, 30.79], [-1.12, 2.33, 29.4], [-4.01, 2.35, 29.4], [-11.15, -3.67, 27.99], [-2.61, 0.41, 27.86], [-4.03, 2.36, 26.67], [-1.03, 2.33, 26.6], [-11.09, -3.72, 25.3], [-5.12, 4.33, 38.98], [-9.71, -1.62, 37.75], [-6.86, -1.62, 37.88], [-8.37, 4.32, 36.64], [-5.54, 4.32, 36.31], [-6.92, -1.62, 35.02], [-9.67, -1.62, 35.01], [-5.42, 4.32, 33.6], [-8.28, 4.32, 33.6], [-9.71, -1.62, 32.18], [-6.85, -1.62, 32.18], [-8.25, 4.33, 30.74], [-5.43, 4.33, 30.75], [-6.85, -1.65, 29.36], [-9.69, -1.64, 29.4], [-5.43, 4.33, 27.79], [-8.26, 4.31, 27.8], [-9.79, -1.71, 26.73], [-6.87, -1.62, 26.51], [-2.6, 4.23, 25.28], [-10.85, 0.36, 38.98], [-3.99, 6.31, 37.75], [-1.14, 6.31, 37.88], [-2.64, 4.32, 36.64], [-11.26, 0.36, 36.31], [-1.19, 6.31, 35.02], [-3.94, 6.31, 35.01], [-11.14, 0.36, 33.6], [-2.56, 4.32, 33.6], [-3.99, 6.31, 32.18], [-1.13, 6.31, 32.18], [-2.54, 4.31, 30.77], [-11.14, 0.36, 30.76], [-1.13, 6.3, 29.4], [-3.97, 6.29, 29.4], [-11.08, 0.4, 27.87], [-2.54, 4.25, 27.98], [-3.88, 6.22, 26.73], [-1.21, 6.29, 26.63], [-8.74, 0.25, 25.34], [-5.12, 0.36, 38.98], [-9.71, 2.34, 37.75], [-6.86, 2.34, 37.88], [-8.37, 0.36, 36.64], [-5.54, 0.36, 36.31], [-6.92, 2.34, 35.02], [-9.67, 2.34, 35.01], [-5.42, 0.36, 33.6], [-8.28, 0.36, 33.6], [-9.71, 2.34, 32.18], [-6.85, 2.34, 32.18], [-8.26, 0.35, 30.77], [-5.42, 0.36, 30.78], [-6.85, 2.37, 29.36], [-9.68, 2.35, 29.41], [-5.42, 0.33, 28.0], [-8.27, 0.35, 27.98], [-9.66, 2.36, 26.66], [-6.84, 2.3, 26.51], [-4.96, 0.24, 25.36]], "largest_force_eV_per_A": 0.049}, "notes_on_the_results": {"warnings": ["The joined cell has rearranged, moving an atom of Au in CuAu₃ by 2.8 Å, and another search could end elsewhere."]}, "run_times": ["structure search with the learned potential PET-MAD and D3 (155 atoms): 319 s on 16 vCPUs (AMD EPYC).", "r²SCAN+rVV10 potentials and edges of a bulk crystal in our DFT code (3 atoms): 4 s on 16 vCPUs (AMD EPYC).", "HSE06 band edges of a bulk crystal in our DFT code (3 atoms): 6 s on 16 vCPUs (AMD EPYC).", "r²SCAN+rVV10 relaxation of a slab in our DFT code, 7 runs (75 to 155 atoms): 22 to 852 s each on 16 vCPUs (AMD EPYC, Intel Xeon).", "r²SCAN+rVV10 single point of a slab in our DFT code, 3 runs (155 atoms): 295 to 396 s each on 60 vCPUs (Intel Xeon).", "r²SCAN+rVV10 single point of a slab in our DFT code, 4 runs (75 to 80 atoms): 64 to 159 s each on 16 vCPUs (AMD EPYC, Intel Xeon)."]}